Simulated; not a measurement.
{"material": "Pm-3m Ti₃AlC(100) on Pnma YF₃(010)", "family": "metals on semiconductors and insulators", "design": {"substrate": "YF3", "film": "Ti3AlC", "fit": 1}, "method": "One abrupt interface between two stoichiometric slabs in vacuum, at 0 K, with the film strained to the substrate. Indices are on the axes of each space group's standard setting. Each crystal was relaxed beforehand in r²SCAN+rVV10 in VASP. The learned potential PET-MAD ranked its faces and endings, and with D3 chose the arrangement, and but for magnetic metals and some other magnets set the film's thinning and inner displacements and each slab's far face, which DFT holds as they are. r²SCAN+rVV10 in our DFT code (PAW, 480 eV, dipole correction) relaxed up to 6 Å on each side of the interface, and the same atoms of each slab alone, for up to three pairs of endings. The values are those of the pair with the highest work of separation less the cost of its two cuts, which is the potential's less what the bare slabs gain in DFT. Band edges are those of the unstrained bulk crystals in HSE06, plus any spin–orbit shift from r²SCAN in VASP, lined up by the atoms' potentials in each slab's middle, and followed to the interface along any field there.", "check_against_measurements": {"summary": "The barriers were compared with published measurements on 249 pairs, whatever face was measured and with a pair's two barriers related by its measured gap, and were 0.45 eV off for electrons and 0.53 for holes (root mean square), with the largest misses on wide gaps. Their differences between two substrates under one metal beat predicting none, though for electrons only narrowly without the gaps of over 5 eV, but those between two metals on one substrate didn't: they were 0.44 eV off against 0.38, though 70% of those measured at 0.2 eV or more had the right sign. The works were compared with those of 62 pairs, mostly from liquid drops on ceramics or glass and then raised by 28% (the median by which the solid metals' calculated surface energies exceed their liquids' measured surface tensions), and were 0.76 J/m² too high on average, most of all on nitrides, SiC and diamond, and their differences were worse than predicting none (1.04 against 0.54 J/m²). The dipole is unchecked. Where two metals' barriers were calculated to differ by 0.65 eV or more, the measured difference was typically a third of that, so a ranking of metals is the calculation's, and may not hold in real contacts. The 25 electron barriers that were calculated at 0.6 eV or less, with 1.5 eV or more for holes, were 0.5 eV too low on average. About a fifth of the library was added after this comparison: most of its magnets, ordered alloys and semimetals, every crystal of over 24 atoms, and those with Pr, Nd or a noble gas. Eleven electron barriers with those metals, seven of them Cr's, were then 0.77 eV off, or 0.43 without Cr on BN, which was 2.2 eV too low. Three more were stopped unfinished.", "properties": {"electron barrier": {"bar": "missed, with an error in a change of substrate of 0.63 eV, against a bar of 0.40 and 1.31 for predicting no change", "least_change_taken_as_resolved": "0.65 eV"}, "hole barrier": {"bar": "missed, with an error in a change of substrate of 0.80 eV, against a bar of 0.40 and 1.71 for predicting no change", "least_change_taken_as_resolved": "0.8 eV"}}, "failed": {"a barrier's change between two metals on one substrate": "an error of 0.44 eV, against a bar of 0.40 and 0.38 for predicting no change", "work of separation": "an error in a change of 1.04 J/m², against a bar of 0.45 and 0.54 for predicting no change"}}, "known_limit": "Against measurements of liquid metals on crystals with a gap, this method's works of separation did worse than predicting no change. They are those of ideal, clean faces, and can be many times the measured ones, above all on diamond, SiC and nitrides.", "warnings": ["Nothing tests how far the two crystals would react in time, or whether this interface could be grown. Other faces, endings or oxygen contents can give very different values."], "substrate": {"formula": "YF3", "space_group": "Pnma", "lattice_lengths_A": [6.37, 6.835, 4.34], "face": "(010)", "cells_in_the_ending": 1, "outer_planes_before_relaxing": "F₂, Y₂F₂ at 1.3 Å, F₂ at 2.6 Å", "on_the_relaxed_bare_face": "each element's outermost atom lies at a depth of 0.0 Å for F and 1.3 Å for Y", "hse06_gap_eV": 10.31, "r2scan_rvv10_gap_without_spin_orbit_coupling_eV": 8.72, "spin_orbit_coupling_included": true, "bare_ionisation_energy_eV": 10.79, "bare_electron_affinity_eV": 0.48}, "film": {"formula": "Ti3AlC", "space_group": "Pm-3m", "lattice_lengths_A": [4.163, 4.163, 4.163], "face": "(100)", "cells_in_the_ending": 1, "outer_planes_before_relaxing": "TiAl, Ti₂C at 2.1 Å", "on_the_relaxed_bare_face": "each element's outermost atom lies at a depth of 0.0 Å for Ti, 0.1 Å for Al and 2.0 Å for C", "note": "The lattice lengths are the unstrained crystal's, and the bare levels the strained film's.", "bare_work_function_eV": 3.52}, "fit": "3 cells of Ti₃AlC(100) on 2 of YF₃(010), with [010] along [001], in 55.3 Å² and 141 atoms; the film is strained by +4.2% and +2.0% in the plane and −1.6% along its normal", "values": {"electron_barrier_eV": 2.68, "hole_barrier_eV": 7.63, "work_of_separation_J_per_m2": 0.8, "shortest_distance_across_A": 2.11, "interface_dipole_eV": 0.36}, "standard_errors": {}, "definitions": {"electron_barrier_eV": "The substrate's conduction edge less the Fermi level.", "hole_barrier_eV": "The Fermi level less the substrate's valence edge.", "work_of_separation_J_per_m2": "The energy to part the interface into two relaxed slabs, with the film still strained.", "shortest_distance_across_A": "The shortest distance between an atom of the substrate and one of the film.", "interface_dipole_eV": "How far joining raises the film's levels against the substrate's, from where a common vacuum level puts them."}, "search": ["the learned potential PET-MAD, with D3's dispersion, relaxed 32 placings of 2 pairs of endings, and has a work of separation of 1.02 J/m² for this one", "YF₃ ends, before relaxing and in one cell of its face, in F₂, Y₂F₂ at 1.3 Å, F₂ at 2.6 Å", "Ti₃AlC ends, before relaxing and in one cell of its face, in TiAl, Ti₂C at 2.1 Å"], "other_endings": ["in the same DFT with Ti₃AlC ending in Ti₂C, TiAl at 2.1 Å, which ranks 0.13 J/m² behind: electron barrier 3.22 eV, hole barrier 7.09 eV, dipole +0.69 eV and work of separation 0.67 J/m², with a bare work function of 4.39 eV for Ti₃AlC and Ti–F nearest across (its joined cell's furthest atom, of F, moved 0.63 Å)"], "bonding": "shortest distance across 2.11 Å (Ti–F, the film's atom first); contacts within 1.17 times their covalent radii and 0.7 Å of both atoms' shortest: Ti–F 5.4 per nm² at 2.11–2.14 Å", "structure": {"cell_A": [[4.34, 0.0, 0.0], [0.0, 12.739, 0.0], [0.0, 0.0, 46.08]], "symbols": "F F Y Y F F F F F F Y Y F F F F F F Y Y F F F F F F Y Y F F F F F F Y Y F F F F F F Y Y F F F F F F Y Y F F F F F F Y Y F F F F F F Y Y F F F F F F Y Y F F F F F F Y Y F F F F F F Y Y F F F F Ti Ti C Ti Al Ti Ti C Ti Al Ti Ti C Ti Al Ti Ti C Ti Al Ti Ti C Ti Al Ti Ti C Ti Al Ti Ti C Ti Al Ti Ti C Ti Al Ti Ti C Ti Al", "substrate_atoms": 96, "positions_from_the_learned_potential_A": [[2.77, 4.19, 7.02], [3.74, 1.01, 7.02], [4.0, 5.56, 8.29], [2.51, 2.38, 8.29], [0.45, 3.32, 8.25], [1.73, 0.13, 8.25], [3.79, 1.05, 9.61], [2.72, 4.24, 9.61], [0.52, 5.33, 10.44], [1.65, 2.14, 10.44], [0.27, 0.84, 11.73], [1.89, 4.02, 11.73], [3.97, 3.05, 11.74], [2.54, 6.23, 11.74], [1.66, 2.13, 13.02], [0.51, 5.31, 13.02], [2.68, 4.24, 13.88], [3.83, 1.06, 13.88], [4.07, 5.54, 15.16], [2.44, 2.35, 15.16], [0.37, 3.32, 15.16], [1.8, 0.13, 15.16], [3.83, 1.06, 16.44], [2.68, 4.24, 16.44], [0.51, 5.31, 17.3], [1.66, 2.13, 17.3], [0.27, 0.83, 18.58], [1.9, 4.02, 18.58], [3.97, 3.05, 18.58], [2.54, 6.24, 18.58], [1.66, 2.13, 19.86], [0.51, 5.31, 19.86], [2.68, 4.24, 20.72], [3.83, 1.06, 20.72], [4.09, 5.53, 22.0], [2.42, 2.36, 21.96], [0.37, 3.33, 22.04], [1.8, 0.14, 22.02], [3.84, 1.08, 23.25], [2.7, 4.24, 23.35], [0.55, 5.33, 24.28], [1.68, 2.15, 24.22], [0.25, 0.79, 25.31], [1.93, 4.0, 25.5], [3.97, 3.04, 25.56], [2.6, 6.27, 25.58], [1.5, 1.87, 26.81], [0.68, 5.35, 26.82], [2.77, 10.56, 7.02], [3.74, 7.38, 7.02], [4.0, 11.93, 8.29], [2.51, 8.74, 8.29], [0.45, 9.69, 8.25], [1.73, 6.5, 8.25], [3.79, 7.42, 9.61], [2.72, 10.61, 9.61], [0.52, 11.7, 10.44], [1.65, 8.51, 10.44], [0.27, 7.21, 11.73], [1.89, 10.39, 11.73], [3.97, 9.42, 11.74], [2.54, 12.6, 11.74], [1.66, 8.5, 13.02], [0.51, 11.68, 13.02], [2.68, 10.61, 13.88], [3.83, 7.43, 13.88], [4.07, 11.91, 15.16], [2.44, 8.72, 15.16], [0.37, 9.69, 15.16], [1.8, 6.5, 15.16], [3.83, 7.43, 16.44], [2.68, 10.61, 16.44], [0.51, 11.68, 17.3], [1.66, 8.5, 17.3], [0.27, 7.2, 18.58], [1.9, 10.39, 18.58], [3.97, 9.42, 18.58], [2.54, 12.61, 18.58], [1.66, 8.5, 19.86], [0.51, 11.68, 19.86], [2.68, 10.61, 20.72], [3.83, 7.43, 20.72], [4.07, 11.89, 21.92], [2.43, 8.69, 21.97], [0.36, 9.66, 22.02], [1.81, 6.48, 22.04], [3.83, 7.39, 23.34], [2.66, 10.59, 23.24], [0.48, 11.66, 24.06], [1.65, 8.49, 24.22], [0.28, 7.25, 25.51], [1.89, 10.45, 25.32], [3.89, 9.42, 25.44], [2.53, 12.63, 25.36], [1.53, 8.87, 26.84], [0.48, 11.7, 26.58], [3.33, 5.48, 38.78], [1.16, 7.6, 38.78], [1.16, 5.48, 39.06], [1.16, 5.48, 36.91], [3.33, 7.61, 36.93], [3.33, 5.48, 34.88], [1.16, 7.61, 34.87], [1.16, 5.49, 34.89], [1.16, 5.48, 32.86], [3.33, 7.62, 32.87], [3.33, 5.48, 30.89], [1.18, 7.6, 30.85], [1.16, 5.48, 30.83], [1.11, 5.48, 28.83], [3.38, 7.55, 29.0], [3.33, 1.24, 38.78], [1.16, 3.36, 38.78], [1.16, 1.24, 39.06], [1.16, 1.24, 36.91], [3.33, 3.36, 36.93], [3.33, 1.23, 34.88], [1.16, 3.36, 34.87], [1.16, 1.24, 34.89], [1.16, 1.22, 32.84], [3.32, 3.35, 32.87], [3.33, 1.24, 30.77], [1.14, 3.36, 30.83], [1.16, 1.24, 30.79], [1.23, 1.34, 28.8], [3.26, 3.45, 28.98], [3.33, 9.73, 38.78], [1.16, 11.85, 38.78], [1.16, 9.73, 39.06], [1.16, 9.73, 36.91], [3.33, 11.86, 36.93], [3.33, 9.73, 34.88], [1.16, 11.85, 34.87], [1.16, 9.73, 34.89], [1.16, 9.76, 32.84], [3.33, 11.86, 32.83], [3.33, 9.72, 30.79], [1.16, 11.85, 30.77], [1.17, 9.72, 30.79], [1.18, 9.56, 28.79], [3.32, 11.84, 28.95]], "relaxed_positions_A": [[2.77, 4.19, 7.02], [3.74, 1.01, 7.02], [4.0, 5.56, 8.29], [2.51, 2.38, 8.29], [0.45, 3.32, 8.25], [1.73, 0.13, 8.25], [3.79, 1.05, 9.61], [2.72, 4.24, 9.61], [0.52, 5.33, 10.44], [1.65, 2.14, 10.44], [0.27, 0.84, 11.73], [1.89, 4.02, 11.73], [3.97, 3.05, 11.74], [2.54, 6.23, 11.74], [1.66, 2.13, 13.02], [0.51, 5.31, 13.02], [2.68, 4.24, 13.88], [3.83, 1.06, 13.88], [4.07, 5.54, 15.16], [2.44, 2.35, 15.16], [0.37, 3.32, 15.16], [1.8, 0.13, 15.16], [3.83, 1.06, 16.44], [2.68, 4.24, 16.44], [0.51, 5.31, 17.3], [1.66, 2.13, 17.3], [0.27, 0.83, 18.58], [1.9, 4.02, 18.58], [3.97, 3.05, 18.58], [2.54, 6.24, 18.58], [1.66, 2.13, 19.86], [0.51, 5.31, 19.86], [2.68, 4.24, 20.72], [3.83, 1.06, 20.72], [4.08, 5.54, 22.05], [2.43, 2.38, 22.0], [0.37, 3.34, 22.01], [1.79, 0.16, 21.98], [3.83, 1.09, 23.23], [2.71, 4.24, 23.33], [0.55, 5.33, 24.25], [1.65, 2.15, 24.17], [0.23, 0.79, 25.32], [1.91, 3.98, 25.53], [3.95, 3.04, 25.49], [2.62, 6.26, 25.53], [1.5, 1.89, 26.74], [0.69, 5.35, 26.79], [2.77, 10.56, 7.02], [3.74, 7.38, 7.02], [4.0, 11.93, 8.29], [2.51, 8.74, 8.29], [0.45, 9.69, 8.25], [1.73, 6.5, 8.25], [3.79, 7.42, 9.61], [2.72, 10.61, 9.61], [0.52, 11.7, 10.44], [1.65, 8.51, 10.44], [0.27, 7.21, 11.73], [1.89, 10.39, 11.73], [3.97, 9.42, 11.74], [2.54, 12.6, 11.74], [1.66, 8.5, 13.02], [0.51, 11.68, 13.02], [2.68, 10.61, 13.88], [3.83, 7.43, 13.88], [4.07, 11.91, 15.16], [2.44, 8.72, 15.16], [0.37, 9.69, 15.16], [1.8, 6.5, 15.16], [3.83, 7.43, 16.44], [2.68, 10.61, 16.44], [0.51, 11.68, 17.3], [1.66, 8.5, 17.3], [0.27, 7.2, 18.58], [1.9, 10.39, 18.58], [3.97, 9.42, 18.58], [2.54, 12.61, 18.58], [1.66, 8.5, 19.86], [0.51, 11.68, 19.86], [2.68, 10.61, 20.72], [3.83, 7.43, 20.72], [4.05, 11.91, 21.95], [2.44, 8.7, 22.01], [0.37, 9.67, 21.99], [1.8, 6.49, 22.02], [3.82, 7.41, 23.32], [2.66, 10.61, 23.23], [0.49, 11.67, 24.01], [1.63, 8.5, 24.18], [0.29, 7.24, 25.55], [1.89, 10.45, 25.33], [3.87, 9.4, 25.38], [2.52, 12.64, 25.3], [1.51, 8.86, 26.78], [0.46, 11.69, 26.49], [3.36, 5.47, 38.86], [1.19, 7.59, 38.86], [1.19, 5.47, 39.14], [1.19, 5.47, 36.99], [3.36, 7.59, 37.01], [3.36, 5.46, 34.96], [1.19, 7.59, 34.95], [1.19, 5.47, 34.97], [1.19, 5.46, 32.93], [3.37, 7.6, 32.94], [3.37, 5.47, 30.98], [1.21, 7.58, 30.93], [1.21, 5.46, 30.88], [1.15, 5.46, 28.85], [3.39, 7.5, 29.04], [3.36, 1.22, 38.86], [1.19, 3.34, 38.86], [1.19, 1.22, 39.14], [1.19, 1.22, 36.99], [3.36, 3.35, 37.01], [3.36, 1.22, 34.96], [1.19, 3.35, 34.95], [1.19, 1.22, 34.97], [1.18, 1.17, 32.9], [3.36, 3.32, 32.94], [3.36, 1.22, 30.83], [1.18, 3.35, 30.91], [1.19, 1.22, 30.84], [1.33, 1.43, 28.81], [3.34, 3.45, 29.04], [3.36, 9.71, 38.86], [1.19, 11.84, 38.86], [1.19, 9.71, 39.14], [1.19, 9.71, 36.99], [3.36, 11.84, 37.01], [3.36, 9.71, 34.96], [1.19, 11.84, 34.95], [1.19, 9.72, 34.97], [1.19, 9.77, 32.9], [3.36, 11.84, 32.91], [3.37, 9.71, 30.85], [1.19, 11.83, 30.8], [1.21, 9.71, 30.84], [1.19, 9.44, 28.81], [3.33, 11.82, 28.99]], "largest_force_eV_per_A": 0.026}, "run_times": ["structure search with the learned potential PET-MAD and D3 (141 atoms): 369 s on 16 vCPUs (AMD EPYC).", "r²SCAN+rVV10 potentials and edges of a bulk crystal in our DFT code (16 atoms): 5 s on 16 vCPUs (AMD EPYC).", "HSE06 band edges of a bulk crystal in our DFT code (16 atoms): 9 s on 16 vCPUs (Intel Xeon).", "r²SCAN+rVV10 relaxation of a slab in our DFT code, 5 runs (45 to 141 atoms): 70 to 746 s each on 16 vCPUs (Intel Xeon).", "r²SCAN+rVV10 single point of a slab in our DFT code, 2 runs (141 atoms): 186 to 290 s each on 60 vCPUs (Intel Xeon).", "r²SCAN+rVV10 single point of a slab in our DFT code, 3 runs (45 to 96 atoms): 47 to 222 s each on 16 vCPUs (Intel Xeon)."]}